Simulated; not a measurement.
{"film": "amorphous In–Zn oxide (In:Zn = 1:5)", "defect": "an added N₂ molecule", "series": "N₂ molecules in amorphous In–Zn oxide (In:Zn = 1:5), from site to site", "method": "Plane-wave PAW DFT in our DFT code, at the one k-point (¼, ¼, ¼) and at the film's own fixed lattice. r²SCAN found the structures, with the middle of a smooth cutoff at 330 eV in the searches and then at 540 eV. HSE06, DD-PBE0 and HISS are single points at those structures, at 510 eV. DD-PBE0 has 1/ε∞ = 0.253 of exact exchange, by the film's calculated ε∞, and HISS is a double range-separated hybrid. An even number of electrons was relaxed without spin, and then tested for a lower magnetic state in r²SCAN, but not in the hybrids. \"HSE06, relaxed\" is no single point, but has each structure converged again in HSE06. At each charge DFT relaxed starting structures about the site. Where a first round of those gave a form of the wanted sort, with an even number of electrons, a learned potential proposed more. The lowest form of that sort was taken, which needn't be the lowest in the cell. Where hops were searched, it then settled, step by step, into any lower minimum that it reaches with its charge kept, either over less than 0.2 eV or, if that minimum is no hop away, by a way no higher than its lowest hop. The film wasn't annealed about it. Only whole, neutral N₂ was searched. The first starts lay within about 3.5 Å of the chosen O, and were followed wherever they relaxed to. No dispersion correction was added, which would lower a molecule's energy in the film. Its turning and rattling are treated as harmonic vibrations, which is crude in a wide void. A hop moves the defect by over 1.5 Å, or changes which anions are bonded to each other. It keeps its charge all the way, and in r²SCAN has a barrier back of at least 0.15 eV. Ways on which the charge leaves for a band weren't aimed at, and don't count. A hop may only cross the void that it's in, and leaving that can take several times as much, so the lowest doesn't show how mobile it is. It starts beside its cell's widest void, so the barriers to leaving that are probably higher than those between narrower places. A hop's barrier is r²SCAN's highest saddle over the start, with no zero-point energy or correction for images. Where it has several, those within 0.1 eV of that one were tested too, and some lower ones, as where its prefactor is large. Its rate adds the waiting time over any of them that lengthens the wait by a quarter or more in some method. An untested one may still be the slowest. A rate is along that one way, and counts no time in any minimum but the start. A hop's end may fall further. A single hop may be undone, so these aren't the activation energies of diffusion. Climbing-image nudged elastic bands (NEBs) ran towards the likeliest neighbouring minima. A saddle was sought at each hump, and any that converged was relaxed down both sides, until saddles, or NEBs with no hump, joined the two ends, or a few rounds had run. The lowest hops found are given, with each sort of end in turn. Rates are from harmonic transition-state theory with quantum modes and no thermal expansion, times Skodje and Truhlar's tunnelling factor for a parabolic barrier. A prefactor is one saddle's rate divided by exp(−barrier/kT), so it includes the zero-point energy, which the barrier leaves out. Every method's rate has r²SCAN's prefactor, in which any other mode within 15 cm⁻¹ of zero counts as 15. The modes are the whole cell's, at the lower cutoff. Structures and charges are r²SCAN's. A way that was still unjoined after a few rounds of NEBs was dropped, unless those put it under every joined hop, in which case more were run. In, Ga and Zn count as bonded to O, F or N within 2.65, 2.35 and 2.5 Å, and to Cl within 0.35 more. Two anions are bonded within 2.1 Å, or 2.3 with Cl. A metal's count of O leaves out an added O₂. Its bond to O is broken or made if it passes that length by 0.15 Å on both sides.", "film's_making": "The film is modelled by 6 cubic, periodic and stoichiometric cells of 150 atoms, with no surface and no hydrogen of their own. A learned potential cooled each from a melt, at 30 K/ps from 1,900 to 700 K, at no pressure. Most compositions were cooled more slowly, but those like this one then tend to crystallise. 2 more of this film's cells were dropped for beginning to crystallise. r²SCAN relaxed the cells to zero pressure, though a cube keeps a shear stress of about 1 GPa, and aged them: it put a vacancy (neutral, and +2) or a proton at each O, or a hydride beside each metal atom, relaxed, undid that and relaxed again, and kept any form that was over 0.04 eV lower with no O–O or metal–metal bond. A wider search can still find lower ones. A sputtered or ALD film isn't made so, and its structure may differ.", "known_errors": "At 14 sites of seven such defects in two compositions, r²SCAN's search was repeated with about twice the starts and paths. Two, of F and Cl in an O's place, found lower starts and hadn't ended. Of the others' 14 lowest barriers, eight stayed within 0.05 eV, and six fell, by 3 to 23%, so a lower hop is often missed. Converged again in cells four times as large, in r²SCAN at the lower cutoff, 13 barriers moved by 0.06 eV (root mean square; 4% of their mean), and one of them by about 20%. Another, which moves 26 atoms, didn't converge there. At the same structures, 94 r²SCAN barriers, none of them O₂'s, differed in VASP by 0.05 eV (root mean square; 4% of their mean), and the oxide ion's by 9%. Against the RPA at the same structures, 131 barriers of F, Cl, N₂ and the oxide ion differed by 8% in r²SCAN, 4% in HSE06, 5% in DD-PBE0 and 14% in HISS (root mean squares, over their mean of 1.3 eV). These defects' prefactors weren't tested, and nor was the harmonic approximation.", "lab_check": "We know of no measured barrier or rate that is surely this defect's, so these values are unchecked.", "cell": {"atoms": "In12 Zn60 O78", "side_Å": 12.24, "film's_density_g/cm³": 5.92}, "site": "cell 2, site 92, an O that was chosen beside its cell's widest void", "charges": [{"charge": "0", "start": {"it_is": "an N₂ molecule", "bonds": ["N–N at 1.102 Å"], "its_anions": [{"atom": "N", "its_metals_(and_how_many_O_each_has)": "Zn at 2.33 Å (4 O), Zn at 2.47 Å (4 O)", "Bader_charge_e": -0.1}, {"atom": "N", "its_metals_(and_how_many_O_each_has)": "Zn at 2.40 Å (4 O), Zn at 2.45 Å (4 O)", "Bader_charge_e": -0.12}]}, "search": "12 relaxations at neighbouring places, 15 NEBs and 10 saddles, some of which may be the same", "hops": [{"hop": "N₂ moves to another place", "its_move_Å": 4.97, "saddles_on_the_way": 1, "film's_change": {"furthest_move": "N by 5.66 Å", "move_over_0.5_Å": "2 N, 3 Zn and 1 O", "bonds_broken": "3 Zn–O", "bonds_made": "2 Zn–O"}, "saddle": {"its_unstable_mode_moves_most": "N", "bonds": ["N–N at 1.105 Å"], "its_anions": [{"atom": "N", "its_metals_(and_how_many_O_each_has)": "Zn at 2.26 Å (4 O)", "Bader_charge_e": -0.11}, {"atom": "N", "its_metals_(and_how_many_O_each_has)": "Zn at 2.27 Å (3 O)", "Bader_charge_e": -0.07}], "atoms_within_3.5_Å_of_the_moving_N_xyz": "N 0.00 0.00 0.00; N 0.61 -0.44 -0.81; Zn -2.24 -0.10 -0.21; O 0.87 2.28 -0.25; O -1.62 -1.94 -0.16; O 2.64 -0.51 0.23; Zn 2.52 1.29 -0.42; Zn -0.36 -2.27 -1.71; Zn 1.93 -0.61 2.05; O -2.07 1.42 -1.45; Zn -0.47 2.51 -1.62; Zn -0.78 -2.59 1.51; In 0.26 2.61 1.72; O -0.84 -0.95 -3.04; O -2.93 0.28 1.49; O 1.22 1.09 2.88; O 1.03 -2.31 2.16", "imaginary_wavenumber_cm⁻¹": 35}, "end": {"it_is": "an N₂ molecule", "bonds": ["N–N at 1.102 Å"], "its_anions": [{"atom": "N", "its_metals_(and_how_many_O_each_has)": "Zn at 2.37 Å (4 O)", "Bader_charge_e": -0.07}, {"atom": "N", "its_metals_(and_how_many_O_each_has)": "Zn at 2.14 Å (3 O)", "Bader_charge_e": -0.12}]}, "end_over_the_start_eV": {"r²SCAN": 0.71, "HSE06": 0.68, "DD-PBE0": 0.68, "HISS": 0.56, "HSE06, relaxed": 0.68}, "barrier_eV": {"r²SCAN": 1.35, "HSE06": 1.34, "DD-PBE0": 1.34, "HISS": 1.3, "HSE06, relaxed": 1.33}, "barrier's_range_across_methods": {"eV": 0.05, "percent_of_their_mean": 4}, "zero-point_change_eV": 0.02, "rates": {"100 °C": {"prefactor_THz": 10.0, "log10_of_the_rate_per_second": {"r²SCAN": -5.2, "HSE06": -5.0, "DD-PBE0": -5.1, "HISS": -4.5, "HSE06, relaxed": -5.0}, "range_in_decades": 0.7}, "250 °C": {"prefactor_THz": 12.0, "log10_of_the_rate_per_second": {"r²SCAN": 0.1, "HSE06": 0.2, "DD-PBE0": 0.2, "HISS": 0.6, "HSE06, relaxed": 0.3}, "range_in_decades": 0.5}, "400 °C": {"prefactor_THz": 13.0, "log10_of_the_rate_per_second": {"r²SCAN": 3.0, "HSE06": 3.1, "DD-PBE0": 3.1, "HISS": 3.4, "HSE06, relaxed": 3.1}, "range_in_decades": 0.4}}}], "barriers_of_the_other_hops_that_were_found,_in_r²SCAN_at_the_lower_cutoff_eV": [1.49, 2.4, 2.53], "notes": ["r²SCAN's search also met a minimum 0.41 eV under the start, with the defect 5.5 Å away and 11 of the atoms moved by over 0.5 Å."]}], "note_on_the_runs": "A run of rough relaxations has up to four, with the time of all and the steps of the longest.", "run_times": ["rough r²SCAN relaxations of a search, in our DFT code, 3 runs (152 atoms): 391 to 668 s each on 4 vCPUs (AMD EPYC, Intel Xeon).", "rough r²SCAN bands, with their saddles and descents, in our DFT code, 15 runs (152 atoms): 184 to 3,546 s each on 4 vCPUs (AMD EPYC, AMD EPYC 9755, Intel Xeon).", "r²SCAN saddle search and single point, in our DFT code (152 atoms): 332 s on 8 vCPUs (AMD EPYC 9755).", "single points in HSE06, DD-PBE0, HISS, with the search for lower states, in our DFT code, 2 runs (152 atoms): 41 to 43 s each on one H100.", "HSE06 saddle search and single point, in our DFT code (152 atoms): 28 s on one H100.", "r²SCAN relaxation and single point, in our DFT code (152 atoms): 248 s on 8 vCPUs (AMD EPYC 9755).", "HSE06 relaxation and single point, in our DFT code (152 atoms): 21 s on one H100.", "the whole cell's rough r²SCAN force constants, by finite differences, in our DFT code, 2 runs (152 atoms): 157 to 182 s each on one H100."]}